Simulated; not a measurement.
{"film": "amorphous In–Ga–Zn oxide (In:Ga:Zn = 10:1:1)", "defect": "an oxygen vacancy", "series": "Oxygen vacancies in amorphous In–Ga–Zn oxide (In:Ga:Zn = 10:1:1), from site to site", "method": "Plane-wave PAW DFT in our DFT code, at the one k-point (¼, ¼, ¼) and at the film's own fixed lattice. r²SCAN found the structures, with the middle of a smooth cutoff at 330 eV in the searches and then at 540 eV. HSE06, DD-PBE0 and HISS are single points at those structures, at 510 eV. DD-PBE0 has 1/ε∞ = 0.25 of exact exchange, by the film's calculated ε∞, and HISS is a double range-separated hybrid. An even number of electrons was relaxed without spin, and then tested for a lower magnetic state in r²SCAN, but in the hybrids only at saddles with a narrow gap. \"HSE06, relaxed\" is no single point, but has each structure converged again in HSE06. At each charge DFT relaxed starting structures about the site, and for a full shell that stayed there a learned potential proposed more. The lowest form at the site was taken, which needn't be the lowest in the cell. Where hops were searched, it then settled, step by step, into any lower minimum that it reaches with its electrons kept, either over less than 0.2 eV or, if that minimum is no hop away, by a way no higher than its lowest hop. Values are for the settled form unless they say otherwise. A vacancy lies at that O site of the perfect film which is left over when all O are matched to those by the least movement, so it can move while trapped electrons stay on some of the same metals. An ionised one often settles at another site, and its main level then includes that move. Annealing, which wasn't done, would let an ionised one find lower sites and the glass close up further about it, and so raise its levels. A hop moves an O or H by over 1.5 Å to another site, or changes what an H is bonded to. It keeps any trapped electrons at every minimum and saddle on its way, and in r²SCAN has a barrier back of at least 0.15 eV. Its barrier is r²SCAN's highest saddle over the start, with no zero-point energy or correction for images. Where it has several, those within 0.1 eV of that one were tested too, and some lower ones, as where its prefactor is large. Its rate adds the waiting time over any of them that lengthens the wait by a quarter or more in some method. An untested one may still be the slowest. A rate is along that one way, and counts no time in any minimum but the start. A hop's end may fall further. A single hop may be undone, so these aren't the activation energies of diffusion. Climbing-image nudged elastic bands (NEBs) ran towards the likeliest neighbouring minima. A saddle was sought at each hump, and any that converged was relaxed down both sides, until saddles, or NEBs with no hump, joined the two ends, or a few rounds had run. The lowest hops found are given, with each sort of end in turn. Rates are from harmonic transition-state theory with quantum modes and no thermal expansion, times Skodje and Truhlar's tunnelling factor for a parabolic barrier. A prefactor is one saddle's rate divided by exp(−barrier/kT), so it includes the zero-point energy, which the barrier leaves out. Every method's rate has r²SCAN's prefactor, in which any other mode within 15 cm⁻¹ of zero counts as 15. The modes are the whole cell's, at the lower cutoff. Structures and charges are r²SCAN's. In, Ga and Zn count as bonded to O within 2.65, 2.35 and 2.5 Å, and to H within 2.45, 2.2 and 2.25. A bond to O is broken or made if it passes that by 0.15 Å on both sides. Coordinates are in Å from the O, the vacant site, the H or the middle of two H.", "film's_making": "The film is modelled by 7 cubic, periodic and stoichiometric cells of 177 atoms, with no surface and no hydrogen of their own. A learned potential cooled each from a melt, at 30 K/ps from 1,900 to 700 K, at no pressure. Most compositions were cooled more slowly, but those like this one then tend to crystallise. 1 more of this film's cells was dropped for beginning to crystallise. r²SCAN relaxed the cells to zero pressure, though a cube keeps a shear stress of about 1 GPa, and aged them: it put a vacancy (neutral, and +2) or a proton at each O, or a hydride beside each metal atom, relaxed, undid that and relaxed again, and kept any form that was over 0.04 eV lower with no O–O or metal–metal bond. A wider search can still find lower ones. A sputtered or ALD film isn't made so, and its structure may differ.", "known_errors": "At 34 sites r²SCAN's search was repeated with twice the effort and another seed. Of their 50 lowest barriers, 37 stayed within 0.05 eV. The rest moved by a median of 24%, and three several-fold, mostly as the defect began in another form. At the full cutoff and with opposite finite differences, 12 hops' r²SCAN prefactors moved by 0.08 of a decade (root mean square; 20%), but the harmonic approximation itself wasn't tested. Converged again in cells eight times as large, in r²SCAN at the lower cutoff, 61 barriers moved by 0.10 eV (root mean square; 12% of their mean), and most where the defect rearranges the film widely. Nine more had saddles whose filled level lay over r²SCAN's conduction edge or within 0.3 eV of it, and at least four of those ionised. Even with their electrons kept at the defect, the nine fell by 25% on average (17% in HSE06 at those structures), and two by over 75%. At the same structures, 31 r²SCAN barriers differed in VASP by 0.05 eV (root mean square; 6%). Against the RPA at the same structures, 36 barriers of defects with H were on average 12% lower in r²SCAN, and 7 to 8% in HSE06 and DD-PBE0, while HISS's scattered by 12%. For 24 of bare vacancies, the root mean square difference was 5% in HSE06 and DD-PBE0, 10% in r²SCAN and 14% in HISS. ", "lab_check": "We found no measured barrier or rate that is known to be this defect's, so these values are unchecked. Models of films' anneals and transistors' drift that were built on like calculations have missed their tests against measurements.", "cell": {"atoms": "In60 Ga6 Zn6 O105", "side_Å": 13.43, "film's_density_g/cm³": 6.57}, "site": "cell 7, site 153 (In2GaZn), an O that was chosen at random, apart from its cell's others, but its defect then led to a lower form of the cell, in which it needn't be a typical one", "charges": [{"charge": "+2", "start": {"vacant_O_site_in_the_perfect_film,_which_isn't_the_chosen_one": {"its_metals_(and_how_many_O_each_has)": "Zn at 2.00 Å (5 O), In at 2.02 Å (5 O), In at 2.13 Å (6 O)", "Bader_charge_e": -1.27, "electron's_potential_energy_over_the_mean_at_O_eV": 0.44}}, "search": "20 relaxations at neighbouring places, 32 NEBs and 37 saddles", "hops": [{"hop": "the vacancy moves", "saddles_on_the_way": 4, "at_the_highest": "a rearrangement on the way", "film's_change": {"furthest_move": "O by 2.45 Å", "move_over_0.5_Å": "3 O, 1 In and 1 Zn", "bonds_broken": "3 In–O and 1 Zn–O", "bonds_made": "2 In–O and 1 Zn–O"}, "saddle": {"its_unstable_mode_moves_most": "In", "moving_O's_metals": "In at 2.09 Å (5 O), In at 2.27 Å (5 O), In at 2.30 Å (6 O)", "atoms_within_3.5_Å_of_the_moving_O_xyz": "O 0.00 0.00 0.00; In 1.64 -0.43 -1.22; In -0.38 2.09 -0.81; In -2.21 -0.31 -0.58; In 0.86 -0.60 2.57; O -0.17 2.62 1.19; O 1.27 1.61 -2.05; O -2.17 -2.00 0.69; O -2.84 0.72 1.26; O -2.36 1.62 -1.45; O 0.71 -2.60 2.02; O -1.92 -1.70 -2.20; O 3.40 0.01 -0.11", "imaginary_wavenumber_cm⁻¹": 86}, "end": {"metals_about_the_emptied_site": "In3"}, "end_over_the_start_eV": {"r²SCAN": 0.01, "HSE06": 0.22, "DD-PBE0": 0.21, "HISS": 0.44, "HSE06, relaxed": 0.2}, "barrier_eV": {"r²SCAN": 0.35, "HSE06": 0.44, "DD-PBE0": 0.45, "HISS": 0.54, "HSE06, relaxed": 0.48}, "barrier's_range_across_methods": {"eV": 0.19, "percent_of_their_mean": 41}, "zero-point_change_eV": -0.02, "rates": {"100 °C": {"prefactor_THz": 21.0, "log10_of_the_rate_per_second": {"r²SCAN": 8.5, "HSE06": 7.3, "DD-PBE0": 7.3, "HISS": 6.0, "HSE06, relaxed": 6.8}, "range_in_decades": 2.5}, "250 °C": {"prefactor_THz": 21.0, "log10_of_the_rate_per_second": {"r²SCAN": 9.9, "HSE06": 9.1, "DD-PBE0": 9.0, "HISS": 8.1, "HSE06, relaxed": 8.7}, "range_in_decades": 1.8}, "400 °C": {"prefactor_THz": 21.0, "log10_of_the_rate_per_second": {"r²SCAN": 10.7, "HSE06": 10.0, "DD-PBE0": 10.0, "HISS": 9.3, "HSE06, relaxed": 9.7}, "range_in_decades": 1.4}}}, {"hop": "the vacancy moves", "saddles_on_the_way": 5, "film's_change": {"furthest_move": "O by 2.98 Å", "move_over_0.5_Å": "5 O, 3 In and 1 Zn", "bonds_broken": "9 In–O, 1 Ga–O and 1 Zn–O", "bonds_made": "7 In–O and 1 Zn–O"}, "saddle": {"its_unstable_mode_moves_most": "O", "moving_O's_metals": "Ga at 1.97 Å (5 O), In at 2.07 Å (5 O), In at 2.37 Å (6 O)", "atoms_within_3.5_Å_of_the_moving_O_xyz": "O 0.00 0.00 0.00; Ga 1.07 0.34 1.61; In -1.51 1.40 0.18; In 0.77 -2.18 -0.53; O 0.73 -1.50 1.89; O 0.99 -1.10 -2.29; O -0.39 1.60 2.17; O 2.53 0.95 0.49; O -1.99 0.82 -1.83; In 2.24 0.72 -1.61; In -1.30 -2.01 1.81; In -0.49 0.20 -3.18", "imaginary_wavenumber_cm⁻¹": 108}, "end": {"metals_about_the_emptied_site": "In3Ga"}, "end_over_the_start_eV": {"r²SCAN": -0.91, "HSE06": -0.87, "DD-PBE0": -0.87, "HISS": -0.87, "HSE06, relaxed": -0.84}, "barrier_eV": {"r²SCAN": 0.79, "HSE06": 0.96, "DD-PBE0": 0.96, "HISS": 1.2, "HSE06, relaxed": 1.0}, "barrier's_range_across_methods": {"eV": 0.41, "percent_of_their_mean": 42}, "zero-point_change_eV": -0.05, "rates": {"100 °C": {"prefactor_THz": 250.0, "log10_of_the_rate_per_second": {"r²SCAN": 3.8, "HSE06": 1.4, "DD-PBE0": 1.4, "HISS": -1.8, "HSE06, relaxed": 0.9}, "range_in_decades": 5.5}, "250 °C": {"prefactor_THz": 220.0, "log10_of_the_rate_per_second": {"r²SCAN": 6.8, "HSE06": 5.1, "DD-PBE0": 5.1, "HISS": 2.8, "HSE06, relaxed": 4.7}, "range_in_decades": 3.9}, "400 °C": {"prefactor_THz": 210.0, "log10_of_the_rate_per_second": {"r²SCAN": 8.4, "HSE06": 7.1, "DD-PBE0": 7.1, "HISS": 5.4, "HSE06, relaxed": 6.8}, "range_in_decades": 3.1}}}, {"hop": "the vacancy moves", "saddles_on_the_way": 1, "film's_change": {"furthest_move": "O by 3.08 Å", "move_over_0.5_Å": "4 O, 1 In and 1 Zn", "bonds_broken": "4 In–O and 1 Zn–O", "bonds_made": "4 In–O"}, "saddle": {"its_unstable_mode_moves_most": "In", "moving_O's_metals": "Zn at 1.88 Å (4 O), In at 2.19 Å (5 O), In at 2.25 Å (6 O)", "atoms_within_3.5_Å_of_the_moving_O_xyz": "O 0.00 0.00 0.00; Zn 1.88 0.04 0.09; In -0.54 2.00 0.70; In -0.10 -1.27 -1.86; O -2.41 1.64 -0.10; O 2.25 -1.22 -1.42; O -2.19 -1.15 -1.75; O -0.45 0.66 -2.94; O 0.86 2.02 2.31; In -0.80 -2.29 2.06; O 2.56 -0.61 1.81; In -2.43 0.87 -2.03; O -0.24 -0.68 3.36", "imaginary_wavenumber_cm⁻¹": 73}, "end": {"metals_about_the_emptied_site": "In3Zn"}, "end_over_the_start_eV": {"r²SCAN": 0.25, "HSE06": 0.39, "DD-PBE0": 0.39, "HISS": 0.5, "HSE06, relaxed": 0.38}, "barrier_eV": {"r²SCAN": 0.95, "HSE06": 1.14, "DD-PBE0": 1.14, "HISS": 1.31, "HSE06, relaxed": 1.17}, "barrier's_range_across_methods": {"eV": 0.36, "percent_of_their_mean": 31}, "zero-point_change_eV": -0.05, "rates": {"100 °C": {"prefactor_THz": 94.0, "log10_of_the_rate_per_second": {"r²SCAN": 1.1, "HSE06": -1.4, "DD-PBE0": -1.4, "HISS": -3.7, "HSE06, relaxed": -1.9}, "range_in_decades": 4.8}, "250 °C": {"prefactor_THz": 84.0, "log10_of_the_rate_per_second": {"r²SCAN": 4.7, "HSE06": 3.0, "DD-PBE0": 2.9, "HISS": 1.3, "HSE06, relaxed": 2.6}, "range_in_decades": 3.4}, "400 °C": {"prefactor_THz": 80.0, "log10_of_the_rate_per_second": {"r²SCAN": 6.8, "HSE06": 5.4, "DD-PBE0": 5.4, "HISS": 4.1, "HSE06, relaxed": 5.1}, "range_in_decades": 2.7}}}]}], "note_on_the_runs": "A run of rough relaxations has up to four, with the time of all and the steps of the longest.", "run_times": ["rough r²SCAN relaxations of a search, in our DFT code, 3 runs (176 atoms): 280 to 285 s each on 8 vCPUs (AMD EPYC).", "rough r²SCAN bands, with their saddles and descents, in our DFT code, 32 runs (176 atoms): 190 to 1,984 s each on 8 vCPUs (AMD EPYC, Intel Xeon).", "rough r²SCAN relaxations of a search, in our DFT code, 4 runs (176 atoms): 113 to 1,266 s each on 4 vCPUs (AMD EPYC, Intel Xeon).", "r²SCAN saddle search and single point, in our DFT code, 3 runs (176 atoms): 256 to 1,062 s each on 8 vCPUs (AMD EPYC, Intel Xeon).", "single points in HSE06, DD-PBE0, HISS, with the search for lower states, in our DFT code, 6 runs (176 atoms): 45 to 80 s each on one H100.", "HSE06 saddle search and single point, in our DFT code, 3 runs (176 atoms): 39 to 45 s each on one H100.", "r²SCAN relaxation and single point, in our DFT code, 3 runs (176 atoms): 389 to 1,098 s each on 8 vCPUs (AMD EPYC, Intel Xeon).", "HSE06 relaxation and single point, in our DFT code, 3 runs (176 atoms): 31 to 62 s each on one H100.", "the whole cell's rough r²SCAN force constants, by finite differences, in our DFT code, 4 runs (176 atoms): 215 to 299 s each on one H100."]}